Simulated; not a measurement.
{"formula": "Ca3Sc2(SeO3)6", "space_group": "R-3c", "property": "phonon spectrum", "method": {"name": "harmonic phonons by finite displacements in r²SCAN", "program": "The DFT code for the forces and phonopy 4.13 for the interpolation, with our own scripts for the force constants and sums", "known_error": "In our tests of r²SCAN on insulators without moments, the highest optical frequency at Γ, without any longitudinal shift, was typically 1.3% from the measured one (91 crystals) and the entropy at 298 K 1.2% (62), with nine in ten within about 6 and 4%, but one soft polar mode was 30% too low."}, "notes": ["The force constants are from frozen waves at 4 distinct wavevectors, on a superlattice that is at least 17 Å across.", "The LO–TO splitting is from Born charges and ε∞ found by perturbation theory with r²SCAN.", "The optical frequencies at Γ are without the shift of the longitudinal modes.", "The sums over the modes are given whether or not the crystal survives to each temperature, and leave out anharmonicity and thermal expansion.", "An instability between the calculated wavevectors could be missed, as could a weak one to a uniform strain.", "The Debye temperature is that of a Debye spectrum with the same mean frequency, and can lie far from the usual one, which rests on the sound waves.", "The dispersion's lines are in the reciprocal axes of the conventional cell, and run from Γ up to the wave that doubles the primitive cell. A point with * is interpolated, which is least sure for the lowest branches, and can make a real mode imaginary. At ζ = 0 the longitudinal modes have their shift for that direction. Only the lowest and the highest modes are listed, and … stands for the rest.", "Wavevectors q are in the reciprocal axes of the conventional cell.", "The remaining notes are on the crystal's structure and ground state.", "The gap in r²SCAN is typically 20 to 30% too narrow, by our tests."], "structure": {"cell": {"a": 8.612, "c": 40.181}, "sites": [["Ca", "18e", 0.4117, 0, 0.25], ["Sc", "6a", 0, 0, 0.25], ["Sc", "6b", 0, 0, 0], ["Se", "36f", 0.0146, 0.3013, 0.8022], ["O", "36f", 0.0643, 0.232, 0.3925], ["O", "36f", 0.0688, 0.2184, 0.0316], ["O", "36f", 0.1018, 0.2264, 0.2184]], "relaxed_in": "r²SCAN", "starting_structure": "a guess, made by putting other elements into another crystal's structure, and relaxing or resizing it with learned potentials"}, "values": {"has_imaginary_modes": false, "highest_frequency_cm-1": 869, "optical_frequencies_at_gamma_cm-1": [59, 59, 60, 66, 66, 82, 82, 85, 85, 86, 91, 101, 101, 104, 104, 110, 111, 111, 117, 118, 119, 119, 126, 126, 126, 131, 131, 137, 137, 139, 139, 140, 140, 140, 141, 149, 150, 150, 154, 158, 158, 158, 158, 170, 175, 175, 178, 178, 180, 183, 183, 195, 195, 197, 197, 197, 200, 200, 203, 210, 210, 212, 214, 214, 214, 215, 219, 219, 224, 228, 228, 231, 231, 233, 244, 244, 246, 247, 257, 257, 265, 275, 275, 282, 282, 286, 286, 287, 287, 295, 297, 308, 312, 312, 321, 324, 324, 324, 330, 348, 348, 352, 352, 358, 394, 401, 401, 402, 402, 411, 416, 418, 418, 421, 421, 438, 438, 440, 440, 446, 454, 458, 459, 491, 491, 501, 501, 508, 511, 511, 515, 517, 521, 521, 545, 639, 645, 645, 649, 649, 663, 663, 669, 669, 673, 714, 714, 728, 728, 734, 734, 736, 736, 737, 738, 749, 749, 803, 811, 837, 837, 842, 842, 847, 847, 847, 847, 850, 858, 859, 867], "highest_longitudinal_frequency_at_gamma_cm-1": 869, "frequencies_at_zone_boundary_cm-1": {"q = (0, 1/2, 1)": [33, 55, 58, 63, 65, 71, 74, 76, 77, 82, 83, 85, 93, 95, 95, 98, 100, 105, 105, 107, 107, 108, 113, 113, 116, 122, 126, 126, 130, 131, 134, 136, 138, 139, 140, 143, 147, 148, 151, 151, 152, 153, 155, 156, 168, 170, 170, 174, 177, 183, 183, 184, 190, 192, 192, 193, 195, 196, 196, 200, 201, 206, 207, 208, 213, 214, 216, 216, 221, 221, 222, 222, 226, 227, 232, 235, 236, 238, 246, 249, 252, 257, 264, 267, 270, 272, 276, 277, 281, 284, 285, 289, 297, 309, 310, 311, 315, 315, 316, 317, 322, 336, 344, 352, 356, 359, 370, 374, 402, 406, 406, 407, 411, 411, 422, 422, 422, 427, 440, 442, 442, 443, 445, 454, 462, 466, 490, 495, 497, 503, 504, 506, 511, 515, 518, 526, 532, 539, 638, 638, 650, 650, 651, 663, 665, 669, 677, 694, 716, 718, 724, 729, 735, 736, 740, 745, 746, 757, 760, 764, 808, 810, 839, 841, 842, 844, 844, 845, 850, 854, 857, 860, 860, 860], "q = (0, 0, 3/2)": [35, 35, 35, 35, 43, 43, 81, 81, 81, 81, 86, 86, 87, 87, 87, 87, 112, 112, 112, 112, 115, 115, 121, 121, 121, 121, 123, 123, 134, 134, 134, 134, 140, 140, 140, 140, 146, 146, 148, 148, 154, 154, 154, 154, 158, 158, 177, 177, 177, 177, 178, 178, 190, 190, 190, 190, 196, 196, 202, 202, 205, 205, 205, 205, 213, 213, 217, 217, 217, 217, 221, 221, 230, 230, 230, 230, 234, 234, 251, 251, 251, 251, 261, 261, 278, 278, 278, 278, 287, 287, 287, 287, 302, 302, 312, 312, 318, 318, 318, 318, 336, 336, 351, 351, 351, 351, 391, 391, 402, 402, 402, 402, 414, 414, 420, 420, 420, 420, 439, 439, 439, 439, 456, 456, 459, 459, 495, 495, 495, 495, 516, 516, 518, 518, 518, 518, 544, 544, 647, 647, 647, 647, 666, 666, 666, 666, 674, 674, 719, 719, 719, 719, 737, 737, 740, 740, 744, 744, 744, 744, 807, 807, 839, 839, 839, 839, 847, 847, 847, 847, 859, 859, 868, 868], "q = (1/2, 0, 1/2)": [47, 47, 60, 60, 65, 65, 76, 76, 77, 77, 88, 88, 90, 90, 98, 98, 102, 102, 107, 107, 111, 111, 111, 111, 117, 117, 128, 128, 132, 132, 134, 134, 139, 139, 143, 143, 146, 146, 150, 150, 152, 152, 157, 157, 169, 169, 172, 172, 180, 180, 183, 183, 192, 192, 193, 193, 194, 194, 197, 197, 203, 203, 207, 207, 213, 213, 218, 218, 220, 220, 223, 223, 230, 230, 232, 232, 236, 236, 248, 248, 257, 257, 261, 261, 275, 275, 275, 275, 281, 281, 287, 287, 308, 308, 309, 309, 315, 315, 318, 318, 325, 325, 348, 348, 355, 355, 375, 375, 403, 403, 407, 407, 411, 411, 422, 422, 425, 425, 441, 441, 444, 444, 448, 448, 464, 464, 493, 493, 497, 497, 502, 502, 519, 519, 524, 524, 532, 532, 639, 639, 649, 649, 656, 656, 666, 666, 687, 687, 717, 717, 726, 726, 736, 736, 740, 740, 751, 751, 764, 764, 810, 810, 839, 839, 843, 843, 847, 847, 851, 851, 856, 856, 862, 862]}, "dispersion_cm-1": {"(ζ, 0, 0)": {"ζ = 0": [0, 0, 0, 59, 59, 60, 66, 67, 82, 82, 85, 85, 86, 91, 101, 102, 104, 104, 110, 111, "…", 850, 857, 858, 859, 867], "ζ = 3/4*": [26, 36, 37, 57, 67, 69, 76, 76, 78, 80, 82, 84, 88, 89, 90, 96, "…", 851, 859, 859, 863, 865], "ζ = 3/2": [33, 55, 58, 63, 65, 71, 74, 76, 77, 82, 83, 85, 93, 95, 95, "…", 854, 857, 860, 860, 860]}, "(ζ, ζ, 0)": {"ζ = 0": [0, 0, 0, 59, 59, 60, 66, 67, 82, 82, 85, 85, 86, 91, 101, 102, 104, 104, 110, 111, "…", 850, 857, 858, 859, 867], "ζ = 1/3*": [45, 45, 62, 64, 68, 69, 74, 77, 79, 83, 84, 89, 90, 91, 93, "…", 851, 857, 857, 861, 861], "ζ = 1/2": [33, 55, 58, 63, 65, 71, 74, 76, 77, 82, 83, 85, 93, 95, 95, "…", 854, 857, 860, 860, 860]}, "(0, 0, ζ)": {"ζ = 0": [0, 0, 0, 59, 59, 60, 66, 66, 82, 82, 85, 85, 86, 91, 101, 101, 104, 104, 110, 111, 111, 117, 119, 119, 122, "…", 847, 847, 858, 859, 867, 869], "ζ = 3/4*": [18, 18, 23, 49, 49, 56, 73, 73, 82, 82, 85, 85, 85, 89, 94, 94, 109, 109, 112, 113, 113, 117, 117, 117, "…", 847, 847, 859, 859, 867, 869], "ζ = 3/2": [35, 35, 35, 35, 43, 43, 81, 81, 81, 81, 86, 86, 87, 87, 87, 87, 112, 112, 112, 112, 115, 115, 121, 121, 121, 121, 123, 123, 134, 134, 134, 134, 140, 140, 140, 140, 146, 146, 148, 148, 154, 154, 154, 154, 158, 158, "…", 807, 807, 839, 839, 839, 839, 847, 847, 847, 847, 859, 859, 868, 868]}}, "density_of_states": {"bin_width_cm-1": 50, "percent_of_modes": [1, 8, 13, 12, 11, 7, 6, 3, 9, 4, 5, 0, 2, 4, 5, 2, 5, 3]}, "mean_frequency_cm-1": 356, "mean_frequency_by_element_cm-1": {"Ca": 185, "Sc": 282, "Se": 254, "O": 427}, "debye_temperature_of_the_mean_frequency_K": 683, "widest_gap_cm-1": 93, "branch_groups": [{"branches": 92, "range_cm-1": [0, 289], "kinetic_energy_percent": {"O": 46, "Se": 28, "Ca": 19}}, {"branches": 16, "range_cm-1": [295, 394], "kinetic_energy_percent": {"O": 63, "Sc": 25}}, {"branches": 10, "range_cm-1": [401, 427], "kinetic_energy_percent": {"O": 92}}, {"branches": 8, "range_cm-1": [438, 466], "kinetic_energy_percent": {"O": 80, "Sc": 12}}, {"branches": 12, "range_cm-1": [490, 545], "kinetic_energy_percent": {"O": 79, "Se": 15}}, {"branches": 10, "range_cm-1": [638, 694], "kinetic_energy_percent": {"O": 82, "Se": 17}}, {"branches": 12, "range_cm-1": [714, 788], "kinetic_energy_percent": {"O": 85, "Se": 15}}, {"branches": 2, "range_cm-1": [803, 811], "kinetic_energy_percent": {"O": 88, "Se": 12}}, {"branches": 12, "range_cm-1": [837, 869], "kinetic_energy_percent": {"O": 87, "Se": 13}}], "zero_point_energy_meV_per_atom": 66.2, "vibrational_free_energy_meV_per_atom": {"50 K": 66, "100 K": 64, "200 K": 53, "298 K": 35, "600 K": -57, "1000 K": -234}, "vibrational_entropy_J_per_K_mol_atoms": {"50 K": 1.7, "100 K": 5.9, "200 K": 14.4, "298 K": 21.3, "600 K": 36.2, "1000 K": 48.3}, "isochoric_heat_capacity_J_per_K_mol_atoms": {"50 K": 3.6, "100 K": 9.0, "200 K": 15.5, "298 K": 19.0, "600 K": 23.0, "1000 K": 24.2}, "isochoric_specific_heat_at_298_K_J_per_g_K": 0.568, "mean_on_site_force_constant_N_per_m": {"Ca": 92, "Sc": 252, "Se": 561, "O": 227}, "rms_displacement_along_one_axis_at_298_K_Å": {"Ca": 0.099, "Sc": 0.089, "Se": 0.094, "O": 0.11}, "rms_displacement_along_one_axis_at_0_K_Å": {"Ca": 0.051, "Sc": 0.043, "Se": 0.041, "O": 0.062}, "rms_displacement_by_axis_at_298_K_Å": {"Ca": {"c": 0.109, "perpendicular to c": 0.094}, "Sc": {"c": 0.099, "perpendicular to c": 0.083}, "Se": {"c": 0.099, "perpendicular to c": 0.092}, "O": {"c": 0.127, "perpendicular to c": 0.101}}}, "ground_state": {"method": "r²SCAN", "program": "dft", "energy_above_hull_meV_per_atom": 0, "magnetic_order": "none"}, "notes_on_the_results": {"notes": ["The zone's boundary is listed only where a wave doubles the cell. The softest mode there has 54% of its kinetic energy on Se, 26% on O and 13% on Sc."]}, "run_times": {"this_property": ["r²SCAN single point, 138 runs: from 19 s (58 atoms, 32 k-points) to 2.6 min (116 atoms, 16 k-points) on 16 vCPUs, summing to 2.7 h.", "r²SCAN DFPT permittivity and Born charges with their ground state (58 atoms, 16 k-points, further k-points of its own for the field's response): 1.8 min on 16 vCPUs (Intel Xeon).", "phonopy, phonon spectrum and thermal properties from given force constants (58 atoms): 18 s on 4 vCPUs (AMD EPYC).", "phonopy, phonon density of states from given force constants (58 atoms): 7 s on 4 vCPUs (AMD EPYC).", "phonopy, phonon dispersion from given force constants (58 atoms): 3 s on 4 vCPUs (AMD EPYC).", "Together these used 44 vCPU-hours."]}}